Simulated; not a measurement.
{"property": "how strain changes a point defect's energies", "host": "β-Ga2O3", "formula": "Ga2O3", "defect": "an interstitial Li", "symbol": "Li_i", "method": "Plane-wave PAW DFT, in a supercell of 170 sites with one k-point away from Γ, Gaussian smearing of 0.01 eV and no symmetry, at 0 K and without vibrations, dispersion or spin–orbit coupling. Each charge starts from its own lowest site, structure and spin, which a search of many sites, rebonded shapes and random moves had found in r²SCAN and HSE06, without strain and with an older build. HSE06 relaxed the atoms to 0.005 eV/Å without strain, and to 0.01 at each strain of the series. DD-r²SCAN and r²SCAN each moved the atoms again, without strain. Each method has its own lattice and elastic constants, and its cutoff's middle is 510 eV in HSE06, 570 eV in DD-r²SCAN and 570 eV in r²SCAN. DD-r²SCAN is a dielectric-dependent global hybrid on r²SCAN, whose 26.5% of exact exchange is the inverse of r²SCAN's optical permittivity. G₀W₀ gives only the slope of the host's gap, on r²SCAN's orbitals and lattice and among 4×2×2 k-points, and warned that its gap or screening isn't converged. Each relaxed cell was searched for lower electronic states. A strained one starts from the unstrained structure and magnetic order, so another form may come lower under strain. Dipoles come from the stress less the perfect supercell's, averaged over the defect's own symmetry. Charged formation energies have Kumagai and Oba's correction, with r²SCAN's static permittivity and its slope in the strain. Their dipoles take the band edge's own slope, in place of the program's estimated offset.", "known_error": "Against measurements, and as a share of their mean size, HSE06 missed the volumes of 12 dopants in Si, Ge, GaAs and diamond by 20% on average, the pressure shifts of 16 levels in Si, Ge, GaAs and InP by 19%, and the traceless dipoles of 6 defects in Si and diamond by 26%, with every clear sign right. Most of those levels' shifts are largely the band's own. No other host was checked, and so no oxide or nitride.", "definitions": "Strain and stress are positive in tension. The conventional cell's a lies along x and its b in the plane of x and y, and tensors are listed as xx, yy, zz, yz, xz and xy. The elastic dipole is minus the formation energy's slope in the strain, with the atoms' chemical potentials fixed. The relaxation volume is that energy's slope in the pressure, where 1 Å³ is 6.24 meV/GPa. It's the crystal's change of volume at a fixed number of sites. An atom's listed neighbours are only its nearest, and may leave out bonds that are over about a tenth longer. A charged defect's values depend on where its electrons go, and have the Fermi level tied to the valence band's top unless they name the conduction band. Where a strain splits either edge, dipoles and slopes take its mean, while the series takes the highest valence state and the lowest conduction one. Under biaxial strain the crystal is a film on the named plane with a free face, and under uniaxial stress a bar along the named direction with free sides, both by linear elasticity. The values hold only for the printed form and its copies under the host's symmetry. Any form on an unlike site or along an unlike bond wasn't strained, though it can lie close in energy and have slopes of the other sign.", "notes": [], "host_crystal": {"space_group": "C2/m", "a_b_c_Å": {"HSE06": [12.279, 3.042, 5.808], "DD-r²SCAN": [12.163, 3.017, 5.77], "r²SCAN": [12.256, 3.04, 5.809]}, "β_in_HSE06_degrees": 103.8, "volume_per_atom_Å3": {"HSE06": 10.53, "DD-r²SCAN": 10.28, "r²SCAN": 10.51}, "bulk_modulus_GPa": {"HSE06": 181, "DD-r²SCAN": 197, "r²SCAN": 181}, "elastic_constants_in_HSE06_GPa": {"C11": 246, "C12": 127, "C13": 135, "C15": -19, "C22": 357, "C23": 81, "C25": 14, "C33": 358, "C35": 8, "C44": 52, "C46": 18, "C55": 76, "C66": 99}, "band_gap_eV": {"HSE06": 4.19, "DD-r²SCAN": 5.74, "r²SCAN": 3.02}, "gap_under_pressure_meV_per_GPa": {"HSE06": 46.3, "DD-r²SCAN": 44.7, "r²SCAN": 45.0, "G₀W₀": 53.8}, "dipole_to_add_per_unit_charge_for_the_conduction_band_in_HSE06_eV": [8.4, 7.8, 9.0, 0.0, -0.6, 0.0]}, "states": [{"charge": 1, "net_spin_μB": 0, "structure_in_HSE06": {"point_group_within_0.1_Å": "m", "in_words": "One Li lies between the sites, with 3 O at 1.74 to 1.84 Å and 2 Ga at 2.30 to 2.38 Å.", "nearest_atoms_Å": ["Li 0.00 0.00 0.00", "O -1.57 0.00 0.74", "O 1.06 -1.46 -0.38", "O 1.05 1.46 -0.38", "Ga 1.52 0.00 -1.73", "Ga -2.12 0.00 -1.07"]}, "Bader_charges_and_volumes_in_HSE06": "Li +0.87 e and 2.6 Å³; the perfect host's Ga +2.01 e and 7.7 Å³; the perfect host's O -1.34 e and 12.4 Å³", "elastic_dipole_eV": {"HSE06": [10.3, 4.7, 1.5, 0.0, 2.3, 0.0], "DD-r²SCAN": [11.2, 5.4, 1.5, 0.0, 2.5, 0.0], "r²SCAN": [10.5, 5.0, 1.8, 0.0, 2.1, 0.0]}, "relaxation_volume_Å3": {"HSE06": 5.6, "DD-r²SCAN": 5.7, "r²SCAN": 5.9}, "relaxation_volume_with_the_Fermi_level_at_the_conduction_band_Å3": {"HSE06": 13.0, "DD-r²SCAN": 12.8, "r²SCAN": 13.1}, "slopes_of_the_formation_energy": {"meV_per_%_of_biaxial_strain": {"(0 0 1)": {"HSE06": -143, "DD-r²SCAN": -160, "r²SCAN": -147}}, "meV_per_%_of_strain_under_uniaxial_stress": {"[1 0 0]": {"HSE06": -92, "DD-r²SCAN": -100, "r²SCAN": -92}}}}], "agreement_of_the_methods": "Each of the defect's volumes and slopes has 3 methods. Of the 4 that aren't close to zero, they agree on every sign, and their range is a median 7% of the largest size.", "series_in_HSE06": {"hydrostatic_pressure": {"volume_change_%": [-1.5, 0.0, 1.5], "pressure_GPa": [2.8, 0.0, -2.63], "band_gap_eV": [4.316, 4.19, 4.065], "charge_+1": {"change_in_formation_energy_meV": [98, 0, -92], "the_same_at_the_conduction_band_meV": [224, 0, -217], "mean_distance_from_Li_to_its_3_nearest_O_Å": [1.794, 1.806, 1.819]}}, "biaxial_strain_on_(0 0 1)": {"strain_%": [-2.0, -1.0, 0.0, 1.0, 2.0], "stress_GPa": [-7.17, -3.62, 0.0, 3.62, 7.17], "volume_change_per_unit_strain": 1.39, "band_gap_eV": [4.386, 4.293, 4.19, 4.038, 3.861], "rise_of_the_valence_top_beyond_its_mean_slope_meV": [-2, -1, 0, 41, 98], "charge_+1": {"change_in_formation_energy_meV": [318, 151, 0, -97, -168], "the_same_at_the_conduction_band_meV": [514, 254, 0, -249, -497], "mean_distance_from_Li_to_its_3_nearest_O_Å": [1.77, 1.788, 1.806, 1.825, 1.845]}}, "uniaxial_stress_along_[1 0 0]": {"strain_%": [-1.0, 0.0, 1.0], "stress_GPa": [-1.6, 0.0, 1.59], "volume_change_per_unit_strain": 0.39, "band_gap_eV": [4.221, 4.19, 4.157], "charge_+1": {"change_in_formation_energy_meV": [91, 0, -90], "the_same_at_the_conduction_band_meV": [122, 0, -123], "mean_distance_from_Li_to_its_3_nearest_O_Å": [1.801, 1.806, 1.812]}}}, "run_times": ["HSE06 relaxation and search for lower states of the perfect supercell, in the DFT code (170 atoms): 29 s on one H200.", "HSE06 relaxation and search for lower states, in the DFT code (171 atoms): 35 s on one H200.", "HSE06 relaxations and searches for lower states under strain of the perfect supercell, in the DFT code, 2 runs (170 atoms): 53 to 57 s each on one H200.", "HSE06 relaxations and searches for lower states under strain of the perfect supercell, in the DFT code (170 atoms): 91 s on one H100.", "HSE06 relaxations and searches for lower states under strain, in the DFT code (171 atoms): 190 s on one H100.", "DD-r²SCAN relaxation and search for lower states of the perfect supercell, in the DFT code (170 atoms): 42 s on one H200.", "DD-r²SCAN relaxation and search for lower states, in the DFT code (171 atoms): 40 s on one H200.", "r²SCAN relaxation and search for lower states of the perfect supercell, in the DFT code (170 atoms): 139 s on 8 vCPUs (AMD EPYC).", "r²SCAN relaxation and search for lower states, in the DFT code (171 atoms): 208 s on 8 vCPUs (AMD EPYC)."]}